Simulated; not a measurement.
{"material": "amorphous Ta₄₀Si₃₆Sc₂₄ oxide", "family": "silicate, aluminate and oxynitride glasses", "design": {"Al": 0, "Mg": 0, "Sr": 0, "La": 0, "Y": 0, "Sc": 24, "Ta": 40, "Ti": 0, "nitrogen": 0}, "nominal_atomic_percent": {"Ta": 12.99, "Si": 11.69, "Sc": 7.79, "O": 67.53}, "method": "One small cell of this glass, which a learned potential quenched from the melt. r²SCAN in the DFT code relaxed the atoms without spin, in a cell whose volume the potential had set, and HSE06 was run on the result. A gap lies between a cell's highest filled and lowest empty levels at Γ, so tail and defect states count. The formation energy is from the elements' crystals and O₂ and N₂ molecules, with no correction. The quench is many orders of magnitude faster than any real melt's, and the glass has no hydrogen or pores, so a deposited film may be denser or lighter. This composition may crystallise or unmix when it is really melted.", "check_against_measurements": "None of these values has been checked against measurements.", "atoms_in_the_cell": {"O": 52, "Sc": 6, "Si": 9, "Ta": 10}, "shows_crystalline_order": false, "formation_energy_ev_per_atom": -3.096, "r2scan_gap_ev": 3.926, "hse06_gap_ev": 5.05, "relaxation": {"converged": true, "steps": 9, "energy_change_ev": -0.244, "largest_force_left_ev_per_angstrom": 0.029}, "structure_from_the_learned_potential": {"cubic_cell_side_angstrom": 10.334, "positions_angstrom": {"O": [[6.956, 1.323, 0.959], [4.125, 1.167, 1.192], [7.905, 6.886, 5.392], [6.08, 4.737, 8.085], [6.366, 6.794, 0.359], [7.786, 6.603, 8.083], [9.201, 9.924, 0.076], [0.775, 7.225, 8.76], [1.265, 7.498, 1.363], [4.884, 2.61, 5.232], [6.409, 9.831, 6.56], [6.466, 3.753, 0.488], [8.83, 3.967, 8.94], [0.82, 3.304, 3.096], [2.479, 5.106, 8.997], [5.462, 7.696, 5.606], [3.732, 3.312, 7.525], [9.937, 2.563, 5.551], [2.759, 8.269, 6.749], [3.361, 1.184, 3.522], [4.303, 9.562, 8.574], [7.45, 2.517, 6.871], [7.464, 8.094, 2.425], [6.602, 2.961, 3.028], [8.436, 5.75, 1.344], [3.788, 0.359, 6.002], [2.085, 10.051, 1.641], [0.522, 0.918, 3.787], [8.576, 9.893, 4.28], [0.794, 9.813, 8.53], [3.003, 2.794, 9.956], [5.22, 9.141, 1.114], [3.476, 7.322, 10.185], [3.876, 4.159, 2.984], [5.238, 7.318, 7.991], [0.478, 8.729, 3.447], [9.718, 5.57, 3.905], [5.586, 9.892, 3.639], [0.315, 9.71, 5.919], [2.176, 2.484, 5.298], [0.683, 1.5, 0.013], [3.139, 8.443, 3.11], [1.025, 3.173, 7.946], [5.664, 1.788, 8.446], [9.216, 1.247, 8.337], [6.776, 9.368, 9.424], [8.84, 3.18, 1.752], [0.834, 5.058, 0.89], [6.276, 5.775, 2.939], [0.135, 7.066, 6.087], [5.879, 4.836, 5.644], [9.15, 4.805, 6.421]], "Sc": [[7.502, 5.239, 9.608], [2.092, 1.764, 1.291], [7.492, 9.702, 0.961], [5.002, 2.324, 10.253], [7.249, 0.554, 8.031], [7.015, 8.757, 4.476]], "Si": [[10.191, 0.446, 9.475], [1.674, 8.656, 2.381], [0.768, 2.371, 4.474], [10.162, 9.9, 4.378], [3.543, 1.653, 5.046], [2.495, 3.54, 8.577], [7.283, 2.787, 1.55], [7.121, 6.629, 1.834], [9.362, 6.077, 5.448]], "Ta": [[9.494, 3.139, 7.406], [4.582, 9.121, 6.749], [6.48, 6.386, 6.807], [0.979, 8.429, 7.187], [5.639, 3.19, 7.053], [4.146, 10.012, 2.501], [9.96, 4.634, 2.236], [1.769, 6.466, 10.118], [5.126, 8.242, 9.746], [5.438, 4.243, 3.775]]}}, "structure_relaxed_by_dft": {"cubic_cell_side_angstrom": 10.334, "positions_angstrom": {"O": [[7.003, 1.309, 0.935], [4.153, 1.137, 1.188], [7.878, 6.896, 5.414], [6.082, 4.766, 8.073], [6.356, 6.813, 0.337], [7.764, 6.642, 8.097], [9.249, 9.866, 0.107], [0.774, 7.217, 8.798], [1.313, 7.465, 1.382], [4.885, 2.606, 5.219], [6.387, 9.861, 6.595], [6.475, 3.728, 0.451], [8.868, 4.02, 8.955], [0.737, 3.42, 3.232], [2.438, 5.048, 9.061], [5.472, 7.723, 5.594], [3.724, 3.367, 7.526], [9.942, 2.509, 5.609], [2.761, 8.239, 6.76], [3.378, 1.146, 3.51], [4.313, 9.586, 8.588], [7.441, 2.549, 6.925], [7.441, 8.097, 2.424], [6.606, 2.954, 2.977], [8.411, 5.764, 1.357], [3.787, 0.337, 5.983], [2.126, 10.008, 1.589], [0.505, 0.951, 3.746], [8.616, 9.858, 4.378], [0.771, 9.795, 8.507], [3.0, 2.714, 9.916], [5.234, 9.123, 1.111], [3.469, 7.349, 10.121], [3.899, 4.137, 3.018], [5.237, 7.373, 7.956], [0.486, 8.752, 3.419], [9.654, 5.664, 3.892], [5.629, 9.921, 3.659], [0.445, 9.724, 5.883], [2.175, 2.442, 5.29], [0.66, 1.473, 10.334], [3.166, 8.46, 3.133], [1.002, 3.141, 7.954], [5.629, 1.828, 8.449], [9.187, 1.23, 8.355], [6.781, 9.391, 9.411], [8.86, 3.19, 1.714], [0.788, 5.044, 0.908], [6.237, 5.775, 2.904], [0.113, 7.076, 6.102], [5.847, 4.838, 5.658], [9.151, 4.808, 6.412]], "Sc": [[7.512, 5.252, 9.59], [2.11, 1.654, 1.216], [7.525, 9.689, 0.933], [4.994, 2.309, 10.268], [7.208, 0.596, 8.036], [7.032, 8.749, 4.469]], "Si": [[10.173, 0.416, 9.458], [1.707, 8.646, 2.379], [0.745, 2.371, 4.506], [10.206, 9.912, 4.373], [3.547, 1.632, 5.028], [2.468, 3.505, 8.575], [7.307, 2.783, 1.511], [7.09, 6.639, 1.82], [9.338, 6.091, 5.456]], "Ta": [[9.452, 3.134, 7.417], [4.593, 9.11, 6.757], [6.477, 6.399, 6.817], [0.99, 8.43, 7.173], [5.61, 3.22, 7.039], [4.192, 9.987, 2.524], [9.93, 4.669, 2.259], [1.775, 6.47, 10.122], [5.131, 8.266, 9.748], [5.468, 4.233, 3.765]]}}, "run_times": ["a learned potential's quench at 7 K/ps in LAMMPS, 4 melts to a run, 4 runs (397 to 403 atoms): 3,892 to 3,955 s each on 4 vCPUs (AMD EPYC).", "a learned potential's quench of 6 small cells in LAMMPS (77 atoms): 203 s on 4 vCPUs (AMD EPYC).", "r²SCAN relaxation, 6 runs (77 atoms): 33 to 168 s each on 16 vCPUs (AMD EPYC, Intel Xeon).", "r²SCAN single point, 6 runs (77 atoms): 6 to 21 s each on 16 vCPUs (AMD EPYC, Intel Xeon).", "HSE06 single point, 6 runs (77 atoms): 34 to 95 s each on 16 vCPUs (AMD EPYC, Intel Xeon)."]}